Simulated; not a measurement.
{"formula": "Zr5Ru6Sn", "space_group": "Immm", "property": "Bader charges", "method": {"name": "r²SCAN, with Bader's analysis of the density", "program": "our DFT code", "known_error": "In our tests on over 100 crystals, our DFT code's and VASP's mean charges of an element differed by 0.01 e in the median, and by about 0.3 e at most, in perchlorates, where our DFT code's match a calculation with all the electrons."}, "notes": ["Sites are numbered by element in the order of the structure's list, and are given only where an element's atoms differ by 0.05 e or more.", "A Bader charge is not an oxidation state: in a salt it's usually smaller, and in an alloy it also counts how the atoms share the space.", "Our own script averages the atoms' charges, and gives any maximum of the density on a bond between two like atoms of a non-metal or metalloid to those atoms.", "Electrons between the atoms, as in an electride, count as an atom's unless the density has a maximum there.", "The values leave out spin–orbit coupling."], "structure": {"cell": {"a": 4.589, "b": 6.499, "c": 13.792}, "sites": [["Zr", "2a", 0, 0, 0], ["Zr", "4i", 0, 0, 0.3389], ["Zr", "4j", 0.5, 0, 0.1687], ["Ru", "4h", 0, 0.2559, 0.5], ["Ru", "8l", 0, 0.2477, 0.1678], ["Sn", "2d", 0.5, 0, 0.5]], "relaxed_in": "r²SCAN", "starting_structure": "a guess, made by putting other elements into another crystal's structure, and relaxing or resizing it with learned potentials"}, "values": {"mean_charges_e": {"Zr": 1.59, "Ru": -1.36, "Sn": 0.21}, "charges_of_unlike_sites_e": {"Ru1": -1.3, "Ru2": -1.39}, "mean_basin_volumes_Å3": {"Zr": 12.8, "Ru": 20.7, "Sn": 17.6}}, "ground_state": {"method": "r²SCAN", "program": "our DFT code", "energy_above_hull_meV_per_atom": 12, "magnetic_order": "none"}, "run_times": {"this_property": ["Our DFT code, r²SCAN single point with Bader charges (12 atoms, 480 k-points): 15 s on 16 vCPUs (AMD EPYC)."]}}